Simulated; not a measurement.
{"formula": "SrPt2P3", "space_group": "P2_1/c", "property": "Bader charges", "method": {"name": "r²SCAN, with Bader's analysis of the density", "program": "our DFT code", "known_error": "In our tests on over 100 crystals, our DFT code's and VASP's mean charges of an element differed by 0.01 e in the median, and by about 0.3 e at most, in perchlorates, where our DFT code's match a calculation with all the electrons."}, "notes": ["Sites are numbered by element in the order of the structure's list, and are given only where an element's atoms differ by 0.05 e or more.", "A Bader charge is not an oxidation state: in a salt it's usually smaller, and in an alloy it also counts how the atoms share the space.", "Our own script averages the atoms' charges, and gives any maximum of the density on a bond between two like atoms of a non-metal or metalloid to those atoms.", "The values leave out spin–orbit coupling."], "caution": "The crystal's structure or ground state is in some doubt; see the notes after the results.", "structure": {"cell": {"a": 8.091, "b": 5.827, "c": 11.401, "beta": 103.5}, "sites": [["Sr", "4e", 0.2358, 0.1282, 0.3585], ["Pt", "2a", 0, 0, 0], ["Pt", "2b", 0.5, 0, 0], ["Pt", "4e", 0.337, 0.511, 0.1613], ["P", "4e", 0.0624, 0.1221, 0.5729], ["P", "4e", 0.2719, 0.6196, 0.5909], ["P", "4e", 0.4535, 0.1473, 0.1794]], "relaxed_in": "r²SCAN", "starting_structure": "a guess, made by putting other elements into another crystal's structure, and relaxing or resizing it with learned potentials"}, "values": {"mean_charges_e": {"Sr": 1.53, "Pt": -0.48, "P": -0.19}, "charges_of_unlike_sites_e": {"Pt1": -0.44, "Pt2": -0.5, "Pt3": -0.49, "P1": -0.41, "P2": -0.08, "P3": -0.09}, "mean_basin_volumes_Å3": {"Sr": 20.6, "Pt": 25.8, "P": 19.5}}, "ground_state": {"method": "r²SCAN", "program": "our DFT code", "energy_above_hull_meV_per_atom": 38, "magnetic_order": "none"}, "notes_on_the_results": {"notes": ["The remaining notes are on the crystal's structure and ground state.", "The crystal's relaxation moved far from the starting structure.", "In r²SCAN, a gap as narrow as this crystal's is often half the real one, or less."]}, "run_times": {"this_property": ["Our DFT code, r²SCAN single point with Bader charges (24 atoms, 80 k-points): 31 s on 16 vCPUs (Intel Xeon)."]}}